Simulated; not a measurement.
{"series": "Guests in WSi₂, between the sites", "what_changes": "the guest", "about": "These values are gathered from the members' own records, and the series may have further members that aren't given here. A pair of members is compared in the methods that have both. The methods disagree on it if two put it in opposite orders, each by more than any stated margin, and it's otherwise too close to tell if one is within that margin. Signs are counted likewise. A percentage is null where the mean size is within the margin. Agreement between methods doesn't show that they're right.", "quantities": [{"quantity": "the solution energy from the guest's element, in eV", "methods_and_checks": ["Calculated in the DFT code at 0 K, at r²SCAN's structures, which began from a learned potential's search. The other methods are single points. These solution energies haven't been checked against measurements."], "members": [{"member": "Li", "note": "Its own record lists a doubt.", "r²SCAN": 3.61, "PBEsol": 3.52, "RPBE": 3.53, "optB86b-vdW": 3.41}, {"member": "Be", "note": "Its own record lists a doubt.", "r²SCAN": 2.43, "PBEsol": 2.5, "RPBE": 2.41, "optB86b-vdW": 2.38}, {"member": "Na", "note": "In its lowest form the guest has taken a host atom's site, and pushed that atom out. Its own record lists a doubt.", "r²SCAN": 8.14, "PBEsol": 8.24, "RPBE": 8.06, "optB86b-vdW": 7.77}, {"member": "Mg", "note": "In its lowest form the guest has taken a host atom's site, and pushed that atom out. Its own record lists a doubt.", "r²SCAN": 6.7, "PBEsol": 6.79, "RPBE": 6.53, "optB86b-vdW": 6.39}, {"member": "Al", "note": "In its lowest form the guest has taken a host atom's site, and pushed that atom out. Its own record lists a doubt.", "r²SCAN": 5.85, "PBEsol": 5.97, "RPBE": 5.67, "optB86b-vdW": 5.65}, {"member": "Ti", "note": "Its own record lists a doubt.", "r²SCAN": 6.62, "PBEsol": 6.58, "RPBE": 6.31, "optB86b-vdW": 6.19}, {"member": "V", "note": "Its own record lists a doubt.", "r²SCAN": 6.5, "PBEsol": 6.57, "RPBE": 6.21, "optB86b-vdW": 6.18}, {"member": "Fe", "note": "Its own record lists a doubt.", "r²SCAN": 3.74, "PBEsol": 3.14, "RPBE": 3.12, "optB86b-vdW": 2.97}, {"member": "Co", "note": "Its own record lists a doubt.", "r²SCAN": 2.25, "PBEsol": 1.94, "RPBE": 1.93, "optB86b-vdW": 1.79}, {"member": "Ni", "note": "Its own record lists a doubt.", "r²SCAN": 1.78, "PBEsol": 1.74, "RPBE": 1.75, "optB86b-vdW": 1.63}, {"member": "Cu", "note": "Its own record lists a doubt.", "r²SCAN": 3.46, "PBEsol": 3.44, "RPBE": 3.47, "optB86b-vdW": 3.34}, {"member": "Ga", "note": "In its lowest form the guest has taken a host atom's site, and pushed that atom out. A structure with a host atom further away lies about 0.1 eV lower, and isn't counted. Its own record lists a doubt.", "r²SCAN": 6.37, "PBEsol": 6.35, "RPBE": 6.22, "optB86b-vdW": 6.14}, {"member": "Ge", "note": "In its lowest form the guest has taken a host atom's site, and pushed that atom out. Its own record lists a doubt.", "r²SCAN": 7.02, "PBEsol": 6.78, "RPBE": 6.67, "optB86b-vdW": 6.58}, {"member": "Nb", "note": "In its lowest form the guest has taken a host atom's site, and pushed that atom out. Its own record lists a doubt.", "r²SCAN": 7.81, "PBEsol": 7.72, "RPBE": 7.24, "optB86b-vdW": 7.27}, {"member": "Mo", "note": "Its own record lists a doubt.", "r²SCAN": 8.2, "PBEsol": 8.11, "RPBE": 7.64, "optB86b-vdW": 7.7}, {"member": "Ru", "note": "Its own record lists a doubt.", "r²SCAN": 5.49, "PBEsol": 5.37, "RPBE": 4.93, "optB86b-vdW": 5.02}, {"member": "Rh", "note": "Its own record lists a doubt.", "r²SCAN": 3.89, "PBEsol": 3.83, "RPBE": 3.53, "optB86b-vdW": 3.55}, {"member": "Pd", "note": "Its own record lists a doubt.", "r²SCAN": 4.45, "PBEsol": 4.24, "RPBE": 4.12, "optB86b-vdW": 4.04}, {"member": "Ag", "note": "Its own record lists a doubt.", "r²SCAN": 7.3, "PBEsol": 6.9, "RPBE": 6.92, "optB86b-vdW": 6.73}, {"member": "Cd", "note": "In its lowest form the guest has taken a host atom's site, and pushed that atom out. A structure with a host atom further away lies about 0.3 eV lower, and isn't counted. Its own record lists a doubt.", "r²SCAN": 8.26, "PBEsol": 8.08, "RPBE": 8.02, "optB86b-vdW": 7.81}, {"member": "In", "note": "In its lowest form the guest has taken a host atom's site, and pushed that atom out. A structure with a host atom further away lies about 0.3 eV lower, and isn't counted. Its own record lists a doubt.", "r²SCAN": 8.35, "PBEsol": 8.29, "RPBE": 8.22, "optB86b-vdW": 8.03}, {"member": "Sn", "note": "In its lowest form the guest has taken a host atom's site, and pushed that atom out. Its own record lists a doubt.", "r²SCAN": 8.29, "PBEsol": 8.16, "RPBE": 7.99, "optB86b-vdW": 7.9}, {"member": "Sb", "note": "In its lowest form the guest has taken a host atom's site, and pushed that atom out. Its own record lists a doubt.", "r²SCAN": 9.02, "PBEsol": 8.68, "RPBE": 8.53, "optB86b-vdW": 8.45}, {"member": "Ta", "note": "In its lowest form the guest has taken a host atom's site, and pushed that atom out. Its own record lists a doubt.", "r²SCAN": 8.11, "PBEsol": 8.02, "RPBE": 7.56, "optB86b-vdW": 7.58}, {"member": "Re", "note": "Its own record lists a doubt.", "r²SCAN": 8.34, "PBEsol": 8.19, "RPBE": 7.65, "optB86b-vdW": 7.73}, {"member": "Os", "note": "Its own record lists a doubt.", "r²SCAN": 6.55, "PBEsol": 6.45, "RPBE": 5.9, "optB86b-vdW": 6.01}, {"member": "Ir", "note": "Its own record lists a doubt.", "r²SCAN": 4.49, "PBEsol": 4.51, "RPBE": 4.06, "optB86b-vdW": 4.13}, {"member": "Pt", "note": "Its own record lists a doubt.", "r²SCAN": 4.22, "PBEsol": 4.18, "RPBE": 3.88, "optB86b-vdW": 3.89}, {"member": "Au", "note": "Its own record lists a doubt.", "r²SCAN": 6.55, "PBEsol": 6.28, "RPBE": 6.16, "optB86b-vdW": 6.06}], "agreement": {"margin": 0.05, "PBEsol against r²SCAN": {"on_each_member's_sign": {"agree": 29, "disagree": 0}, "on_each_pair's_order": {"agree": 386, "disagree": 6, "too_close_to_tell": 14}, "mean_difference": -0.111, "mean_absolute_difference_as_percent_of_the_mean_size": 2.4, "mean_absolute_difference_in_changes_between_members_as_percent_of_their_mean_size": 7.2}, "RPBE against r²SCAN": {"on_each_member's_sign": {"agree": 29, "disagree": 0}, "on_each_pair's_order": {"agree": 386, "disagree": 8, "too_close_to_tell": 12}, "mean_difference": -0.33, "mean_absolute_difference_as_percent_of_the_mean_size": 5.5, "mean_absolute_difference_in_changes_between_members_as_percent_of_their_mean_size": 9.6}, "optB86b-vdW against r²SCAN": {"on_each_member's_sign": {"agree": 29, "disagree": 0}, "on_each_pair's_order": {"agree": 386, "disagree": 6, "too_close_to_tell": 14}, "mean_difference": -0.396, "mean_absolute_difference_as_percent_of_the_mean_size": 6.6, "mean_absolute_difference_in_changes_between_members_as_percent_of_their_mean_size": 7.5}}}, {"quantity": "the migration barrier as an interstitial, along the easiest direction, in eV", "methods_and_checks": ["Calculated in the DFT code at 0 K, at r²SCAN's structures, which began from a learned potential's search. The other methods are single points. Interstitials' barriers in compounds haven't been checked against measurements."], "members": [{"member": "Li", "note": "Its own record lists a doubt.", "r²SCAN": 2.31, "PBEsol": 2.26, "RPBE": 2.12, "optB86b-vdW": 2.16}, {"member": "Be", "note": "Its own record lists a doubt.", "r²SCAN": 3.03, "PBEsol": 2.79, "RPBE": 2.63, "optB86b-vdW": 2.67}, {"member": "Na", "note": "In its lowest form the guest has taken a host atom's site, and pushed that atom out. Its own record lists a doubt.", "r²SCAN": 2.2, "PBEsol": 2.27, "RPBE": 2.07, "optB86b-vdW": 2.13}, {"member": "Mg", "note": "In its lowest form the guest has taken a host atom's site, and pushed that atom out. Its own record lists a doubt.", "r²SCAN": 2.51, "PBEsol": 2.56, "RPBE": 2.36, "optB86b-vdW": 2.41}, {"member": "Al", "note": "In its lowest form the guest has taken a host atom's site, and pushed that atom out. Its own record lists a doubt.", "r²SCAN": 1.0, "PBEsol": 0.92, "RPBE": 0.9, "optB86b-vdW": 0.86}, {"member": "Ti", "note": "Its own record lists a doubt.", "r²SCAN": 1.15, "PBEsol": 0.99, "RPBE": 1.05, "optB86b-vdW": 1.02}, {"member": "V", "note": "Its own record lists a doubt.", "r²SCAN": 1.02, "PBEsol": 0.87, "RPBE": 0.94, "optB86b-vdW": 0.92}, {"member": "Fe", "note": "Its own record lists a doubt.", "r²SCAN": 3.21, "PBEsol": 3.05, "RPBE": 2.95, "optB86b-vdW": 2.96}, {"member": "Co", "note": "Its own record lists a doubt.", "r²SCAN": 4.04, "PBEsol": 3.89, "RPBE": 3.72, "optB86b-vdW": 3.77}, {"member": "Ni", "note": "Its own record lists a doubt.", "r²SCAN": 3.95, "PBEsol": 3.91, "RPBE": 3.68, "optB86b-vdW": 3.77}, {"member": "Cu", "note": "Its own record lists a doubt.", "r²SCAN": 3.18, "PBEsol": 3.19, "RPBE": 2.94, "optB86b-vdW": 3.02}, {"member": "Ga", "note": "In its lowest form the guest has taken a host atom's site, and pushed that atom out. A structure with a host atom further away lies about 0.1 eV lower, and isn't counted. Its own record lists a doubt.", "r²SCAN": 0.48, "PBEsol": 0.46, "RPBE": 0.51, "optB86b-vdW": 0.46}, {"member": "Ge", "note": "In its lowest form the guest has taken a host atom's site, and pushed that atom out. Its own record lists a doubt.", "r²SCAN": 2.53, "PBEsol": 2.25, "RPBE": 2.08, "optB86b-vdW": 2.1}, {"member": "Nb", "note": "In its lowest form the guest has taken a host atom's site, and pushed that atom out. Its own record lists a doubt.", "r²SCAN": 1.96, "PBEsol": 1.82, "RPBE": 1.89, "optB86b-vdW": 1.87}, {"member": "Mo", "note": "Its own record lists a doubt.", "r²SCAN": 1.51, "PBEsol": 1.32, "RPBE": 1.38, "optB86b-vdW": 1.37}, {"member": "Ru", "note": "Its own record lists a doubt.", "r²SCAN": 2.77, "PBEsol": 2.8, "RPBE": 2.76, "optB86b-vdW": 2.78}, {"member": "Rh", "note": "Its own record lists a doubt.", "r²SCAN": 3.52, "PBEsol": 3.49, "RPBE": 3.36, "optB86b-vdW": 3.41}, {"member": "Pd", "note": "Its own record lists a doubt.", "r²SCAN": 3.31, "PBEsol": 3.33, "RPBE": 3.13, "optB86b-vdW": 3.21}, {"member": "Ag", "note": "Its own record lists a doubt.", "r²SCAN": 2.73, "PBEsol": 2.8, "RPBE": 2.57, "optB86b-vdW": 2.65}, {"member": "Cd", "note": "In its lowest form the guest has taken a host atom's site, and pushed that atom out. A structure with a host atom further away lies about 0.3 eV lower, and isn't counted. Its own record lists a doubt.", "r²SCAN": 1.19, "PBEsol": 1.08, "RPBE": 1.12, "optB86b-vdW": 1.06}, {"member": "In", "note": "In its lowest form the guest has taken a host atom's site, and pushed that atom out. A structure with a host atom further away lies about 0.3 eV lower, and isn't counted. Its own record lists a doubt.", "r²SCAN": 2.06, "PBEsol": 1.91, "RPBE": 1.9, "optB86b-vdW": 1.84}, {"member": "Sn", "note": "In its lowest form the guest has taken a host atom's site, and pushed that atom out. Its own record lists a doubt.", "r²SCAN": 2.86, "PBEsol": 2.72, "RPBE": 2.63, "optB86b-vdW": 2.59}, {"member": "Sb", "note": "In its lowest form the guest has taken a host atom's site, and pushed that atom out. Its own record lists a doubt.", "r²SCAN": 2.98, "PBEsol": 2.95, "RPBE": 2.8, "optB86b-vdW": 2.8}, {"member": "Ta", "note": "In its lowest form the guest has taken a host atom's site, and pushed that atom out. Its own record lists a doubt.", "r²SCAN": 1.93, "PBEsol": 1.82, "RPBE": 1.91, "optB86b-vdW": 1.86}, {"member": "Re", "note": "Its own record lists a doubt.", "r²SCAN": 1.35, "PBEsol": 1.37, "RPBE": 1.32, "optB86b-vdW": 1.33}, {"member": "Os", "note": "Its own record lists a doubt.", "r²SCAN": 2.75, "PBEsol": 2.66, "RPBE": 2.67, "optB86b-vdW": 2.69}, {"member": "Ir", "note": "Its own record lists a doubt.", "r²SCAN": 3.64, "PBEsol": 3.54, "RPBE": 3.43, "optB86b-vdW": 3.43}, {"member": "Pt", "note": "Its own record lists a doubt.", "r²SCAN": 3.71, "PBEsol": 3.63, "RPBE": 3.46, "optB86b-vdW": 3.47}, {"member": "Au", "note": "Its own record lists a doubt.", "r²SCAN": 1.57, "PBEsol": 1.54, "RPBE": 1.47, "optB86b-vdW": 1.51}], "agreement": {"margin": 0.05, "PBEsol against r²SCAN": {"on_each_member's_sign": {"agree": 29, "disagree": 0}, "on_each_pair's_order": {"agree": 387, "disagree": 2, "too_close_to_tell": 17}, "mean_difference": -0.0779, "mean_absolute_difference_as_percent_of_the_mean_size": 4.0, "mean_absolute_difference_in_changes_between_members_as_percent_of_their_mean_size": 9.2}, "RPBE against r²SCAN": {"on_each_member's_sign": {"agree": 29, "disagree": 0}, "on_each_pair's_order": {"agree": 384, "disagree": 2, "too_close_to_tell": 20}, "mean_difference": -0.162, "mean_absolute_difference_as_percent_of_the_mean_size": 6.8, "mean_absolute_difference_in_changes_between_members_as_percent_of_their_mean_size": 11.0}, "optB86b-vdW against r²SCAN": {"on_each_member's_sign": {"agree": 29, "disagree": 0}, "on_each_pair's_order": {"agree": 381, "disagree": 5, "too_close_to_tell": 20}, "mean_difference": -0.149, "mean_absolute_difference_as_percent_of_the_mean_size": 6.2, "mean_absolute_difference_in_changes_between_members_as_percent_of_their_mean_size": 9.9}}}]}